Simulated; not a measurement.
{"formula": "Y3Mg3PdSi2", "space_group": "P-62m", "property": "Bader charges", "method": {"name": "r²SCAN, with Bader's analysis of the density", "program": "our DFT code", "known_error": "In our tests on over 100 crystals, our DFT code's and VASP's mean charges of an element differed by 0.01 e in the median, and by about 0.3 e at most, in perchlorates, where our DFT code's match a calculation with all the electrons."}, "notes": ["A Bader charge is not an oxidation state: in a salt it's usually smaller, and in an alloy it also counts how the atoms share the space.", "Our own script averages the atoms' charges, and gives any maximum of the density on a bond between two like atoms of a non-metal or metalloid to those atoms.", "Electrons between the atoms, as in an electride, count as an atom's unless the density has a maximum there."], "structure": {"cell": {"a": 7.252, "c": 4.245}, "sites": [["Y", "3f", 0.4181, 0, 0], ["Mg", "3g", 0.7577, 0, 0.5], ["Pd", "1a", 0, 0, 0], ["Si", "2d", "1/3", "2/3", 0.5]], "relaxed_in": "r²SCAN", "starting_structure": "a guess, made by putting other elements into another crystal's structure, and relaxing or resizing it with learned potentials"}, "values": {"mean_charges_e": {"Y": 1.58, "Mg": 1.43, "Pd": -3.75, "Si": -2.64}, "mean_basin_volumes_Å3": {"Y": 17.2, "Mg": 7.3, "Pd": 45.9, "Si": 37.1}}, "ground_state": {"method": "r²SCAN", "program": "our DFT code", "energy_above_hull_meV_per_atom": 0, "magnetic_order": "none"}, "run_times": {"this_property": ["Our DFT code, r²SCAN single point with Bader charges (9 atoms, 588 k-points): 28 s on 4 vCPUs (AMD EPYC)."]}}